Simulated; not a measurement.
{"series": "Wet etching by OH⁻, with 3 further water molecules: MH–H with two M′H₃ groups", "what_changes": "the elements M and M′", "about": "These values are gathered from the members' own records, and the series may have further members that aren't given here. A pair of members is compared in the methods that have both. The methods disagree on it if two put it in opposite orders, each by more than any stated margin, and it's otherwise too close to tell if one is within that margin. Signs are counted likewise. A percentage is null where the mean size is within the margin. Agreement between methods doesn't show that they're right.", "quantities": [{"quantity": "the free-energy barrier at 25 °C, in kJ/mol, as the largest rise from the separate reactants, their complex or an intermediate", "methods_and_checks": ["Each cluster is a free molecule, whose name gives the bond that breaks after a dash, or as atoms 1 and 2 of its SMILES, and one step's rate isn't a film's etch rate. The functionals' values are def2-TZVPD single points by PySCF 2.15.1, in SMD water unless another continuum is named, on B3LYP-D4's structures, which a learned potential proposed, and with B3LYP-D4's vibrations. Any CCSD(T) is Psi4 1.11's DLPNO, with MP2's correction to the basis limit and ωB97M-V's solvation. The separate reactants are the cluster alone, and the etchant with its waters, each at 1 mol/L but for water, which is pure. Every method's barrier is along the path whose top is the lowest found by ωB97M-V, though it may start from a minimum beside that path, and every method's highest free energy is on that same path, which needn't be the lowest by the other methods. These calculations missed their check against measurements. ωB97M-V's barriers are 13 kJ/mol (17%) off on average for molecules in water, and order 49 of 53 clearly different pairs rightly, but its differences are about as far off as the measured ones are large. Against films' etch rates it's 27 kJ/mol (30%) off for Si, Ge and their compounds, and 44 (54%) too low for metals' oxides. It orders only 24 of 35 clear pairs of films rightly, and wrongly makes nitride faster than silica in dilute HF, and Ge slower than Si in H₂O₂.", "Water's own path also runs in such a bath, so a barrier above water's doesn't mean that this etchant slows the step."], "members": [{"member": "SiH(SiH₃)₂–H", "note": "Associative.", "ωB97M-V": 65.7, "PBE0-D3(BJ)": 66.0, "LC-ωPBE-D3(BJ)": 73.6, "CCSD(T)": 76.2, "ωB97M-V in C-PCM": 65.9}, {"member": "SiH(GeH₃)₂–H", "note": "Associative.", "ωB97M-V": 71.3, "PBE0-D3(BJ)": 70.4, "r²SCAN-D4": 67.6, "LC-ωPBE-D3(BJ)": 78.9, "CCSD(T)": 80.7, "ωB97M-V in C-PCM": 69.4}, {"member": "GeH(SiH₃)₂–H", "note": "Direct.", "ωB97M-V": 125.5, "PBE0-D3(BJ)": 119.6, "r²SCAN-D4": 113.2, "LC-ωPBE-D3(BJ)": 129.9, "CCSD(T)": 139.5, "ωB97M-V in C-PCM": 128.1}, {"member": "GeH(GeH₃)₂–H", "note": "Direct. Its record lists a doubt.", "ωB97M-V": 121.4, "PBE0-D3(BJ)": 125.1, "r²SCAN-D4": 124.5, "LC-ωPBE-D3(BJ)": 126.7, "CCSD(T)": 135.6, "ωB97M-V in C-PCM": 134.0}]}, {"quantity": "the path's highest free energy above the separate reactants at 25 °C, in kJ/mol", "methods_and_checks": ["Each cluster is a free molecule, whose name gives the bond that breaks after a dash, or as atoms 1 and 2 of its SMILES, and one step's rate isn't a film's etch rate. The functionals' values are def2-TZVPD single points by PySCF 2.15.1, in SMD water unless another continuum is named, on B3LYP-D4's structures, which a learned potential proposed, and with B3LYP-D4's vibrations. Any CCSD(T) is Psi4 1.11's DLPNO, with MP2's correction to the basis limit and ωB97M-V's solvation. The separate reactants are the cluster alone, and the etchant with its waters, each at 1 mol/L but for water, which is pure. Every method's barrier is along the path whose top is the lowest found by ωB97M-V, though it may start from a minimum beside that path, and every method's highest free energy is on that same path, which needn't be the lowest by the other methods. These calculations missed their check against measurements. ωB97M-V's barriers are 13 kJ/mol (17%) off on average for molecules in water, and order 49 of 53 clearly different pairs rightly, but its differences are about as far off as the measured ones are large. Against films' etch rates it's 27 kJ/mol (30%) off for Si, Ge and their compounds, and 44 (54%) too low for metals' oxides. It orders only 24 of 35 clear pairs of films rightly, and wrongly makes nitride faster than silica in dilute HF, and Ge slower than Si in H₂O₂.", "Water's own path also runs in such a bath, so a barrier above water's doesn't mean that this etchant slows the step."], "members": [{"member": "SiH(SiH₃)₂–H", "ωB97M-V": 65.7, "PBE0-D3(BJ)": 66.0, "LC-ωPBE-D3(BJ)": 73.6, "CCSD(T)": 76.2, "ωB97M-V in C-PCM": 65.9}, {"member": "SiH(GeH₃)₂–H", "ωB97M-V": 71.3, "PBE0-D3(BJ)": 70.4, "r²SCAN-D4": 67.6, "LC-ωPBE-D3(BJ)": 78.9, "CCSD(T)": 80.7, "ωB97M-V in C-PCM": 69.4}, {"member": "GeH(SiH₃)₂–H", "ωB97M-V": 125.5, "PBE0-D3(BJ)": 119.6, "r²SCAN-D4": 113.2, "LC-ωPBE-D3(BJ)": 129.9, "CCSD(T)": 139.5, "ωB97M-V in C-PCM": 128.1}, {"member": "GeH(GeH₃)₂–H", "ωB97M-V": 121.4, "PBE0-D3(BJ)": 125.1, "r²SCAN-D4": 124.5, "LC-ωPBE-D3(BJ)": 126.7, "CCSD(T)": 135.6, "ωB97M-V in C-PCM": 134.0}]}]}